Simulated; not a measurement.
{"material": "R-3m MgCN₂(01-12) on Pnna GeAsSe(001)", "family": "junctions of semiconductors and insulators", "design": {"substrate": "GeAsSe", "film": "MgCN2", "fit": 1}, "method": "One abrupt interface between two stoichiometric slabs in vacuum, at 0 K, with the film strained to the substrate. Indices are on the axes of each space group's standard setting. Each crystal was relaxed beforehand in r²SCAN+rVV10 in VASP. The learned potential PET-MAD ranked its faces and endings, and with D3 chose the arrangement, and but for magnetic metals and some other magnets set the film's thinning and inner displacements and each slab's far face, which DFT holds as they are. r²SCAN+rVV10 in our DFT code (PAW, 480 eV, dipole correction) relaxed up to 6 Å on each side of the interface, and the same atoms of each slab alone, for up to three pairs of endings. The values are those of the pair with the highest work of separation less the cost of its two cuts, which is the potential's less what the bare slabs gain in DFT. Band edges are those of the unstrained bulk crystals in HSE06, plus any spin–orbit shift from r²SCAN in VASP, lined up by the atoms' potentials in each slab's middle, and followed to the interface along any field there.", "check_against_measurements": {"summary": "The valence offsets were compared with published measurements on 103 pairs, whatever face was measured, and the conduction offsets on 40, many of them derived from measured gaps. They were 0.91 and 0.93 eV off (root mean square). Half of the valence offsets were within 0.38 eV, but 19 missed by over 1 eV, and the worst by 3.9 eV. Sorted afterwards, those with a face that is said to be made neutral by a partly filled plane, or with a warning of a field, did no better than predicting no change, and those with a gap of over 6 eV were about 1.2 eV off. The work and the dipole are unchecked. About a fifth of the library was added after this comparison: most of its magnets, ordered alloys and semimetals, every crystal of over 24 atoms, and those with Pr, Nd or a noble gas.", "properties": {"valence offset": {"bar": "missed, with a mean error in a change of 0.92 eV, against a bar of 0.35 and 1.76 for predicting no change", "least_change_taken_as_resolved": "0.95 eV"}, "conduction offset": {"bar": "missed, with a mean error in a change of 0.70 eV, against a bar of 0.35 and 1.42 for predicting no change", "least_change_taken_as_resolved": "0.95 eV"}}}, "known_limit": "Our DFT code often warns that a k-mesh, which is shifted off Γ, lacks the crystal's symmetry. For 107 bulk crystals with that warning, the HSE06 gaps were within 0.1 eV of VASP's. Its effect on the slabs is untested.", "warnings": ["Nothing tests how far the two crystals would react in time, or whether this interface could be grown. Other faces, endings or oxygen contents can give very different values."], "substrate": {"formula": "GeAsSe", "space_group": "Pnna", "lattice_lengths_A": [5.091, 10.189, 11.843], "face": "(001)", "cells_in_the_ending": 1, "outer_planes_before_relaxing": "As₂Se₂, Ge₃ at 1.6 Å, Ge at 1.8 Å", "on_the_relaxed_bare_face": "each element's outermost atom lies at a depth of 0.0 Å for Se, 0.3 Å for As and 1.5 Å for Ge", "hse06_gap_eV": 2.28, "r2scan_rvv10_gap_without_spin_orbit_coupling_eV": 1.83, "spin_orbit_coupling_included": true, "bare_ionisation_energy_eV": 6.04, "bare_electron_affinity_eV": 3.76}, "film": {"formula": "MgCN2", "space_group": "R-3m", "lattice_lengths_A": [3.243, 3.243, 14.116], "face": "(01-12)", "cells_in_the_ending": 1, "outer_planes_before_relaxing": "N, MgC at 0.5 Å, N at 0.9 Å, N at 2.6 Å", "on_the_relaxed_bare_face": "each element's outermost atom lies at a depth of 0.0 Å for N, 0.3 Å for C and 0.4 Å for Mg", "note": "The lattice lengths are the unstrained crystal's, and the bare levels the strained film's.", "hse06_gap_eV": 5.03, "r2scan_rvv10_gap_without_spin_orbit_coupling_eV": 4.21, "spin_orbit_coupling_included": false, "bare_ionisation_energy_eV": 6.06, "bare_electron_affinity_eV": 1.03}, "fit": "3 cells of MgCN₂(01-12) on 1 of GeAsSe(001), with [01-1-1] along [100], in 51.9 Å² and 132 atoms; the film is strained by +4.7% and +0.5% in the plane and −0.6% along its normal", "values": {"valence_offset_eV": -0.05, "conduction_offset_eV": 2.7, "work_of_separation_J_per_m2": 0.28, "shortest_distance_across_A": 3.17, "interface_dipole_eV": -0.03, "alignment": "between types I and II, as the two valence edges are nearly level"}, "standard_errors": {}, "definitions": {"valence_offset_eV": "The film's valence edge less the substrate's.", "conduction_offset_eV": "The film's conduction edge less the substrate's.", "work_of_separation_J_per_m2": "The energy to part the interface into two relaxed slabs, with the film still strained.", "shortest_distance_across_A": "The shortest distance between an atom of the substrate and one of the film.", "interface_dipole_eV": "How far joining raises the film's levels against the substrate's, from where a common vacuum level puts them."}, "search": ["the learned potential PET-MAD, with D3's dispersion, relaxed 32 placings, and has a work of separation of 0.24 J/m² for this one", "GeAsSe ends, before relaxing and in one cell of its face, in As₂Se₂, Ge₃ at 1.6 Å, Ge at 1.8 Å", "MgCN₂ ends, before relaxing and in one cell of its face, in N, MgC at 0.5 Å, N at 0.9 Å, N at 2.6 Å"], "other_endings": [], "bonding": "shortest distance across 3.17 Å (Mg–Se, the film's atom first); contacts within 1.17 times their covalent radii and 0.7 Å of both atoms' shortest: none", "structure": {"cell_A": [[5.091, 0.0, 0.0], [0.0, 10.189, 0.0], [0.0, 0.0, 53.76]], "symbols": "Se Se As As Ge Ge Ge Ge As As Se Se Se Se As As Ge Ge Ge Ge As As Se Se Se Se As As Ge Ge Ge Ge As As Se Se Se Se As As Ge Ge Ge Ge As As Se Se N Mg C N N Mg C N N Mg C N N Mg C N N Mg C N N Mg C N N Mg C N N Mg C N N Mg C N N Mg C N N Mg C N N Mg C N N Mg C N N Mg C N N Mg C N N Mg C N N Mg C N N Mg C N N Mg C N N Mg C N N Mg C N", "substrate_atoms": 48, "positions_from_the_learned_potential_A": [[4.74, 1.58, 6.85], [2.9, 8.61, 6.84], [0.4, 5.96, 7.12], [2.15, 4.23, 7.12], [3.82, 10.19, 8.33], [1.52, 7.64, 8.52], [1.03, 2.56, 8.52], [3.82, 5.1, 8.72], [0.41, 9.31, 9.93], [2.15, 0.88, 9.92], [4.72, 3.49, 10.2], [2.92, 6.7, 10.2], [0.36, 6.69, 12.82], [2.18, 3.5, 12.82], [4.69, 0.87, 13.06], [2.95, 9.32, 13.06], [1.27, 5.09, 14.31], [3.6, 2.55, 14.48], [4.04, 7.64, 14.48], [1.27, 0.0, 14.66], [4.69, 4.22, 15.91], [2.95, 5.97, 15.91], [0.36, 8.6, 16.15], [2.18, 1.59, 16.15], [4.73, 1.59, 18.74], [2.91, 8.6, 18.74], [0.4, 5.97, 18.98], [2.15, 4.22, 18.98], [3.82, 0.0, 20.23], [1.5, 7.64, 20.41], [1.05, 2.55, 20.41], [3.82, 5.09, 20.58], [0.4, 9.32, 21.83], [2.15, 0.87, 21.83], [4.73, 3.5, 22.07], [2.91, 6.69, 22.07], [0.38, 6.75, 24.7], [2.21, 3.49, 24.64], [4.7, 0.86, 24.98], [2.95, 9.31, 25.01], [1.3, 5.1, 26.11], [3.6, 2.58, 26.35], [4.08, 7.64, 26.42], [1.27, 0.01, 26.6], [4.76, 4.23, 27.74], [2.96, 5.92, 27.74], [0.36, 8.64, 28.1], [2.15, 1.68, 28.03], [4.88, 6.82, 46.92], [1.09, 5.12, 46.52], [3.71, 6.82, 46.62], [2.51, 6.82, 46.28], [0.89, 5.11, 44.4], [2.28, 6.82, 44.06], [4.83, 8.52, 44.0], [3.67, 8.53, 43.6], [1.9, 6.77, 41.92], [3.33, 8.59, 41.44], [0.78, 6.89, 41.44], [4.76, 7.01, 40.96], [2.95, 5.07, 39.33], [4.38, 6.89, 38.85], [1.83, 5.19, 38.85], [0.71, 8.71, 38.37], [3.99, 6.77, 36.73], [0.33, 8.59, 36.25], [2.87, 6.89, 36.25], [1.75, 7.01, 35.77], [5.08, 5.24, 34.09], [1.39, 6.96, 33.65], [3.92, 8.65, 33.71], [2.77, 8.66, 33.32], [1.16, 6.96, 31.43], [2.57, 8.67, 31.2], [5.06, 6.97, 31.11], [3.88, 6.98, 30.83], [4.88, 3.42, 46.92], [1.09, 1.72, 46.52], [3.71, 3.42, 46.62], [2.51, 3.42, 46.28], [0.89, 1.72, 44.4], [2.28, 3.42, 44.06], [4.83, 5.12, 44.0], [3.67, 5.14, 43.6], [1.9, 3.37, 41.92], [3.33, 5.19, 41.44], [0.78, 3.49, 41.44], [4.76, 3.61, 40.96], [2.95, 1.67, 39.33], [4.38, 3.49, 38.85], [1.83, 1.79, 38.85], [0.71, 5.31, 38.37], [3.99, 3.37, 36.73], [0.33, 5.19, 36.25], [2.87, 3.49, 36.25], [1.75, 3.61, 35.77], [5.08, 1.84, 34.09], [1.39, 3.56, 33.64], [3.92, 5.25, 33.69], [2.77, 5.27, 33.3], [1.13, 3.56, 31.41], [2.56, 5.28, 31.18], [5.02, 3.57, 31.09], [3.85, 3.58, 30.8], [4.88, 0.03, 46.92], [1.09, 8.51, 46.52], [3.71, 0.03, 46.62], [2.51, 0.02, 46.28], [0.89, 8.51, 44.4], [2.28, 0.03, 44.06], [4.83, 1.73, 44.0], [3.67, 1.74, 43.6], [1.9, 10.16, 41.92], [3.33, 1.8, 41.44], [0.78, 0.09, 41.44], [4.76, 0.22, 40.96], [2.95, 8.46, 39.33], [4.38, 0.1, 38.85], [1.83, 8.58, 38.85], [0.71, 1.91, 38.37], [3.99, 10.16, 36.73], [0.33, 1.8, 36.25], [2.87, 0.09, 36.25], [1.75, 0.22, 35.77], [5.08, 8.63, 34.09], [1.39, 0.17, 33.64], [3.92, 1.86, 33.69], [2.77, 1.88, 33.29], [1.16, 0.15, 31.42], [2.56, 1.86, 31.15], [5.05, 0.16, 31.12], [3.87, 0.17, 30.86]], "relaxed_positions_A": [[4.74, 1.58, 6.85], [2.9, 8.61, 6.84], [0.4, 5.96, 7.12], [2.15, 4.23, 7.12], [3.82, 10.19, 8.33], [1.52, 7.64, 8.52], [1.03, 2.56, 8.52], [3.82, 5.1, 8.72], [0.41, 9.31, 9.93], [2.15, 0.88, 9.92], [4.72, 3.49, 10.2], [2.92, 6.7, 10.2], [0.36, 6.69, 12.82], [2.18, 3.5, 12.82], [4.69, 0.87, 13.06], [2.95, 9.32, 13.06], [1.27, 5.09, 14.31], [3.6, 2.55, 14.48], [4.04, 7.64, 14.48], [1.27, 0.0, 14.66], [4.69, 4.22, 15.91], [2.95, 5.97, 15.91], [0.36, 8.6, 16.15], [2.18, 1.59, 16.15], [4.73, 1.59, 18.74], [2.91, 8.6, 18.74], [0.4, 5.97, 18.98], [2.15, 4.22, 18.98], [3.82, 0.0, 20.23], [1.5, 7.64, 20.41], [1.05, 2.55, 20.41], [3.82, 5.09, 20.58], [0.4, 9.32, 21.83], [2.15, 0.87, 21.83], [4.73, 3.5, 22.07], [2.91, 6.69, 22.07], [0.37, 6.76, 24.71], [2.22, 3.49, 24.66], [4.7, 0.86, 25.0], [2.94, 9.32, 25.02], [1.29, 5.1, 26.11], [3.61, 2.58, 26.37], [4.07, 7.65, 26.42], [1.27, 0.01, 26.62], [4.75, 4.25, 27.76], [2.95, 5.93, 27.76], [0.36, 8.62, 28.1], [2.14, 1.7, 28.03], [4.87, 6.82, 46.91], [1.08, 5.11, 46.51], [3.69, 6.82, 46.62], [2.5, 6.81, 46.28], [0.87, 5.11, 44.4], [2.26, 6.82, 44.05], [4.81, 8.52, 44.0], [3.66, 8.53, 43.6], [1.89, 6.76, 41.92], [3.32, 8.59, 41.44], [0.77, 6.88, 41.44], [4.74, 7.01, 40.96], [2.93, 5.06, 39.33], [4.36, 6.89, 38.84], [1.81, 5.18, 38.85], [0.69, 8.7, 38.36], [3.98, 6.76, 36.73], [0.32, 8.59, 36.25], [2.86, 6.88, 36.25], [1.74, 7.01, 35.77], [5.08, 5.24, 34.08], [1.39, 6.96, 33.65], [3.93, 8.65, 33.7], [2.77, 8.66, 33.31], [1.17, 6.96, 31.41], [2.58, 8.66, 31.2], [5.07, 6.96, 31.09], [3.89, 6.97, 30.79], [4.87, 3.42, 46.91], [1.08, 1.72, 46.51], [3.69, 3.42, 46.62], [2.5, 3.42, 46.28], [0.87, 1.71, 44.4], [2.26, 3.42, 44.05], [4.81, 5.12, 44.0], [3.66, 5.13, 43.6], [1.89, 3.37, 41.92], [3.32, 5.19, 41.44], [0.77, 3.49, 41.44], [4.74, 3.61, 40.96], [2.93, 1.67, 39.33], [4.36, 3.49, 38.84], [1.81, 1.79, 38.85], [0.69, 5.31, 38.36], [3.98, 3.37, 36.73], [0.32, 5.19, 36.25], [2.86, 3.49, 36.25], [1.74, 3.61, 35.77], [5.08, 1.84, 34.08], [1.38, 3.56, 33.64], [3.92, 5.25, 33.69], [2.76, 5.26, 33.29], [1.13, 3.57, 31.4], [2.57, 5.27, 31.19], [5.03, 3.56, 31.08], [3.85, 3.57, 30.78], [4.87, 0.02, 46.91], [1.08, 8.51, 46.51], [3.69, 0.02, 46.62], [2.5, 0.02, 46.28], [0.87, 8.51, 44.4], [2.26, 0.02, 44.05], [4.81, 1.73, 44.0], [3.66, 1.74, 43.6], [1.89, 10.16, 41.92], [3.32, 1.79, 41.44], [0.77, 0.09, 41.44], [4.74, 0.21, 40.96], [2.93, 8.46, 39.33], [4.36, 0.1, 38.84], [1.81, 8.58, 38.85], [0.69, 1.91, 38.36], [3.98, 10.16, 36.73], [0.32, 1.79, 36.25], [2.86, 0.09, 36.25], [1.74, 0.21, 35.77], [5.09, 8.63, 34.08], [1.39, 0.16, 33.64], [3.92, 1.86, 33.69], [2.76, 1.88, 33.29], [1.17, 0.15, 31.41], [2.57, 1.85, 31.17], [5.06, 0.16, 31.11], [3.88, 0.16, 30.84]], "largest_force_eV_per_A": 0.053}, "notes_on_the_results": {"warnings": ["In the slab of MgCN₂, the elements' potentials have shifted from the bulk's by amounts that differ by 0.29 eV, and their mean places its edges."]}, "run_times": ["structure search with the learned potential PET-MAD and D3 (132 atoms): 391 s on 16 vCPUs (AMD EPYC).", "r²SCAN+rVV10 potentials and edges of a bulk crystal in our DFT code, 2 runs (4 to 24 atoms): 4 to 32 s each on 16 vCPUs (AMD EPYC, Intel Xeon).", "HSE06 band edges of a bulk crystal in our DFT code (24 atoms): 33 s on 60 vCPUs (Intel Xeon).", "HSE06 band edges of a bulk crystal in our DFT code (4 atoms): 6 s on 16 vCPUs (AMD EPYC).", "r²SCAN+rVV10 relaxation of a slab in our DFT code, 3 runs (48 to 132 atoms): 64 to 223 s each on 16 vCPUs (Intel Xeon).", "r²SCAN+rVV10 single point of a slab in our DFT code, 3 runs (48 to 132 atoms): 20 to 128 s each on 16 vCPUs (Intel Xeon)."]}